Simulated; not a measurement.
{"property": "nucleation of a metal on a surface: a small cluster, flat against heaped", "metal": "Bi", "atoms": 4, "substrate": "bare AlN(10-10)", "series": ["Bi clusters on bare AlN(10-10), by the number of atoms", "Clusters of 4 atoms on bare AlN(10-10), by the metal", "Clusters of 4 Bi atoms, by the substrate"], "slab": "The slab was cut from the bulk crystal, with 4 bilayers and a bare, relaxed back. The lowest 2 are held. Its cell has 96 atoms.", "method": "Plane-wave PAW DFT, with a dipole correction, a 2×2 k-mesh and 0.03 eV of Gaussian smearing, from which the energies are extrapolated to none. r²SCAN+rVV10 (cutoff 510 eV) chose the structures. PBEsol (510 eV) and rev-vdW-DF2 (510 eV) relaxed those again wherever they give a value, with no wider search. All are on r²SCAN+rVV10's lattice. HSE06+D3(BJ) (510 eV) gives single points on r²SCAN+rVV10's structures. In the DFT code each final energy had a search for lower electronic states with collinear spins, which doesn't try every magnetic order. There is no spin–orbit, zero-point or thermal term, and no vibrations were calculated. The free atom is in each method's lowest state, which needn't be the real atom's.", "search": "The learned potentials PET-MAD-S v1.6.0 and PET-OMat-S v1.0.0 (with D3) and a third one relaxed 530 random, grown and altered starts, and any that split or came within 4.3 Å of its periodic image was dropped. r²SCAN+rVV10 at 450 eV on a 1×1 k-mesh shifted off Γ began to relax 19 of their low structures, and went on with 3, of which 2 had the full settings. A potential also chose some of the relaxations' steps, but every structure here ends on DFT's own forces (at most 0.06 eV/Å, or 0.08 in the other relaxed methods).", "definitions": "A cluster is heaped if an atom sits on top of others, or stands over 1.2 Å above one and clearly further from the slab, so an upright one counts. Any other is called flat, and can be tilted, puckered or even three-dimensional. Either may be a saddle. One under which a bond of the slab has parted counts apart, as reacted. Reactions, alloying and defects weren't searched for. But for their difference, the energies are of the lower of flat and heaped, and a positive binding is a gain.", "known_errors": "This method missed our own marks against measurements. In r²SCAN+rVV10, dimers' binding on metals had a median error of 47% (0.09 eV; always guessing the measured median gives 34%), too strong in 6 of 14, with the right sign in 10 of 11 changes over 0.1 eV. Lone atoms' binding, nearly all on metals, had a median error of 26% (0.53 eV; always guessing the measured median gives 15%), too strong in 21 of 26, with the right sign in 48 of 62 changes over 0.1 eV. Whether the flat cluster of six is the lower gave the observed wetting in 50 of 59 pairs, and wrongly said 'wets' in 9 and 'does not wet' in 0, while guessing that metals alone are wetted gets 50. No nitride, silica or passivated face was among these. A search of twice the effort from another seed, on 25 random pairs of this sort, ended over 0.1 eV lower for 8 of 129 structures and as much higher for 1 (by at most 1.2 eV, or 11% of that one's binding against free atoms). It found 6 forms that the first hadn't, and missed 3. With a denser mesh (and a metal one layer thicker) or a wider sheet, the binding per atom of 12 clusters of four against free atoms moved by at most 0.09 eV (2%). Heaped less flat moved by at most 0.11 eV (10% of its mean size), but for one case whose new search missed the lowest heap, by 2.0 eV.", "energies_eV": {"heaped less flat, for the whole cluster (positive if flat is lower)": {"r²SCAN+rVV10": 0.96, "PBEsol": 0.76, "rev-vdW-DF2": 0.92, "HSE06+D3(BJ)": 1.14}, "binding per atom, against lone adatoms": {"r²SCAN+rVV10": 0.83, "PBEsol": 0.95, "rev-vdW-DF2": 0.89, "HSE06+D3(BJ)": 0.9}, "binding of the last atom, against a lone adatom": {"r²SCAN+rVV10": 1.39, "PBEsol": 1.48, "rev-vdW-DF2": 1.49}, "binding per atom, against free atoms": {"r²SCAN+rVV10": 2.85, "PBEsol": 3.15, "rev-vdW-DF2": 3.08, "HSE06+D3(BJ)": 3.21}, "binding against two clusters, of 2 and 2 atoms": {"r²SCAN+rVV10": 0.73, "PBEsol": 0.66, "rev-vdW-DF2": 0.68, "HSE06+D3(BJ)": 0.75}}, "agreement_on_the_sign": {"heaped less flat, for the whole cluster (positive if flat is lower)": "all 4 methods agree", "binding per atom, against lone adatoms": "all 4 methods agree"}, "structures_in_r²SCAN+rVV10": {"surface_cell_ang": [[10.56, 0.0], [-4.69, 8.77]], "flat": {"shape": "planar", "raised_atoms": 0, "distances_between_neighbours_ang": [3.05, 3.08, 3.09], "each_atom's_nearest_in_the_slab_ang": ["N 2.28", "Al 2.75", "N 2.29", "N 2.36"], "heights_over_the_clean_slab's_highest_atom_but_H_ang": [2.23, 2.67, 2.06, 2.13], "largest_move_of_a_slab_atom_but_H_ang": 0.33, "bader_charge_e": -0.34, "atoms'_Hirshfeld_moments_muB": [0.0, 0.0, 0.0, 0.0], "moment_of_the_cell_muB": 0.0, "highest_filled_and_lowest_empty_level_on_the_mesh_from_the_vacuum_eV": [-4.82, -3.16], "binding_within_the_cluster_lifted_off_and_frozen_eV": 4.76, "binding_of_that_frozen_cluster_to_the_slab_eV": 6.64, "distance_to_its_periodic_image_ang": 5.1, "atoms_from_its_middle_ang": ["Bi -2.09 0.74 -0.04", "Bi -0.58 -1.91 0.40", "Bi 0.23 2.72 -0.21", "Bi 2.44 -1.55 -0.15"], "nearest_slab_atoms_ang": ["N -2.03 0.30 -2.27", "N 0.69 1.77 -2.25", "N 2.99 -2.61 -2.18", "Al -1.13 -1.38 -2.24", "Al 1.57 0.12 -2.22", "Al -0.81 4.50 -2.17", "Al 1.79 3.04 -3.10", "Al -0.96 1.57 -3.12", "Al 4.12 -1.36 -3.06", "Al 1.35 -2.82 -3.09"]}, "heaped": {"shape": "three-dimensional", "raised_atoms": 1, "distances_between_neighbours_ang": [2.91, 2.99, 2.99, 3.13], "each_atom's_nearest_in_the_slab_ang": ["Al 2.86, Al 2.86", "N 4.16", "N 2.25", "N 2.25"], "heights_over_the_clean_slab's_highest_atom_but_H_ang": [2.33, 3.93, 2.03, 2.03], "largest_move_of_a_slab_atom_but_H_ang": 0.37, "bader_charge_e": -0.22, "atoms'_Hirshfeld_moments_muB": [0.0, 0.0, 0.0, 0.0], "moment_of_the_cell_muB": 0.0, "highest_filled_and_lowest_empty_level_on_the_mesh_from_the_vacuum_eV": [-4.4, -3.07], "binding_within_the_cluster_lifted_off_and_frozen_eV": 5.54, "binding_of_that_frozen_cluster_to_the_slab_eV": 4.9, "distance_to_its_periodic_image_ang": 6.0, "atoms_from_its_middle_ang": ["Bi 1.26 -2.36 -0.25", "Bi 0.11 -0.21 1.35", "Bi 0.70 2.02 -0.55", "Bi -2.07 0.55 -0.55"], "nearest_slab_atoms_ang": ["N -1.50 -0.46 -2.48", "N 1.21 0.99 -2.48", "Al -0.53 -2.12 -2.47", "Al 2.05 -0.74 -2.47", "Al -3.00 2.39 -2.70", "Al -0.31 3.82 -2.70", "Al -3.18 -0.69 -3.38", "Al 2.34 2.26 -3.38", "N 1.01 -1.90 -3.52", "Al -0.42 0.79 -3.42"]}}, "states_in_HSE06+D3(BJ)": {"flat": {"moment_of_the_cell_muB": 0.0, "highest_filled_and_lowest_empty_level_on_the_mesh_from_the_vacuum_eV": [-5.02, -2.93]}, "heaped": {"moment_of_the_cell_muB": 0.0, "highest_filled_and_lowest_empty_level_on_the_mesh_from_the_vacuum_eV": [-4.57, -2.87]}, "clean slab": {"band_edges_from_the_vacuum_on_a_2x2_mesh_through_Gamma_eV": [-6.3, -2.43]}, "D3's_part_of_heaped_less_flat_which_can_jump_with_coordination_eV": 0.21}, "lone_adatom": {"binding_against_the_free_atom_eV": {"r²SCAN+rVV10": 2.02, "PBEsol": 2.2, "rev-vdW-DF2": 2.19, "HSE06+D3(BJ)": 2.31}, "in_r²SCAN+rVV10": {"each_atom's_nearest_in_the_slab_ang": ["N 2.30"], "heights_over_the_clean_slab's_highest_atom_but_H_ang": [2.06], "largest_move_of_a_slab_atom_but_H_ang": 0.29, "bader_charge_e": -0.09, "atoms'_Hirshfeld_moments_muB": [0.8], "moment_of_the_cell_muB": 1.0, "highest_filled_and_lowest_empty_level_on_the_mesh_from_the_vacuum_eV": [-4.91, -3.34]}}, "free_atom's_unpaired_electrons": {"r²SCAN+rVV10": 3.0, "PBEsol": 3.0, "rev-vdW-DF2": 3.0, "HSE06+D3(BJ)": 3.0}, "clean_slab_in_r²SCAN+rVV10": {"band_edges_from_the_vacuum_on_a_2x2_mesh_through_Gamma_eV": [-5.83, -2.68]}, "other_runs": "Those of the lone adatom, the clean slab and the other references are in this pair's record of two atoms, and each smaller cluster's in its own.", "run_times": ["relaxations with a learned potential, and not DFT, 5 runs (100 atoms): 1 to 18 s each on one shared H100.", "search for a cluster's structures on the learned potential PET-MAD-S v1.6.0 (100 atoms): 404 s on 8 vCPUs (Intel Xeon).", "search for a cluster's structures on the learned potential PET-OMat-S v1.0.0 (100 atoms): 375 s on 8 vCPUs (Intel Xeon).", "r²SCAN+rVV10 points of a first look at a cluster, in the DFT code, 6 runs (100 atoms): 79 to 259 s each on 8 vCPUs (AMD EPYC 9755, Intel Xeon).", "r²SCAN+rVV10 points of a first look at a cluster (first steps chosen on PET-MAD-S v1.6.0, corrected to them), in the DFT code, 5 runs (100 atoms): 105 to 150 s each on 8 vCPUs (AMD EPYC 9755, Intel Xeon).", "r²SCAN+rVV10 points of a first look at a cluster (first steps chosen on PET-OMat-S v1.0.0, corrected to them), in the DFT code, 8 runs (100 atoms): 82 to 319 s each on 8 vCPUs (AMD EPYC, AMD EPYC 9755, Intel Xeon).", "r²SCAN+rVV10 points that relax a cluster (first steps chosen on PET-MAD-S v1.6.0, corrected to them), in the DFT code (100 atoms): 71 s on 8 vCPUs (Intel Xeon).", "r²SCAN+rVV10 points that relax a cluster, in the DFT code (100 atoms): 23 s on 8 vCPUs (AMD EPYC 9755).", "r²SCAN+rVV10 points that relax a cluster, with the search for lower states (first steps chosen on PET-OMat-S v1.0.0, corrected to them), in the DFT code (100 atoms): 211 s on 16 vCPUs (Intel Xeon 6975P-C).", "r²SCAN+rVV10 points that relax a cluster, with the search for lower states, in the DFT code (100 atoms): 75 s on 16 vCPUs (AMD EPYC).", "PBEsol points that relax a cluster, with the search for lower states (first steps chosen on PET-OMat-S v1.0.0, corrected to them), in the DFT code (100 atoms): 124 s on 16 vCPUs (Intel Xeon).", "rev-vdW-DF2 points that relax a cluster, with the search for lower states (first steps chosen on PET-OMat-S v1.0.0, corrected to them), in the DFT code (100 atoms): 119 s on 16 vCPUs (Intel Xeon).", "HSE06+D3(BJ) single point of a cluster on its slab, with the search for lower states, in the DFT code, 2 runs (100 atoms): 706 to 945 s each on 32 vCPUs (AMD EPYC 9755).", "r²SCAN+rVV10 single points of a cluster lifted off its slab, with the search for lower states, in the DFT code, 2 runs (4 atoms): 292 to 357 s each on 8 vCPUs (Intel Xeon).", "PBEsol points that relax a cluster, with the search for lower states, in the DFT code (100 atoms): 71 s on 16 vCPUs (Intel Xeon).", "rev-vdW-DF2 points that relax a cluster, with the search for lower states, in the DFT code (100 atoms): 121 s on 16 vCPUs (AMD EPYC)."]}